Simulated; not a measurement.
{"formula": "FrPdTe", "space_group": "C2/m", "property": "orbital make-up of the electronic states", "method": {"name": "r²SCAN+rVV10, with Löwdin's projections of the states", "program": "our DFT code", "known_error": "In our tests on 61 crystals, our DFT code and VASP agreed within 0.05 eV on a centre and 1 point on a share nine times in ten, but another choice of orbitals often changes a share by 10 to 60% of itself, and typically moves a centre by 0.1 eV, or by 0.3 for an early metal's d and 0.7 for a metal's p."}, "notes": ["Our DFT code projects the states on free atoms' orbitals, made orthogonal by Löwdin's method, and our own script averages over energy, so counts and shares are approximate.", "A shell's centre is the mean energy of the middle 80% of its filled states, over all its element's atoms, and its marks are the means around their 10% and 90% points. Its count includes its share of the bonds, so a formally empty shell has one too.", "Energies are from the Fermi level, and states are counted down to −12 eV, or −17 for Te 5s and Te 5p. A shell may have gaps between its marks, so its centre is a mean and needn't be a level. Weight in a distant band can pull a mark far out, and the centre too.", "Densities of states are of both spins, and are converged to about 5%, except beside narrow peaks and in dips. Those at the Fermi level are averaged over about 0.1 eV, so beside a steep edge they take in its tail.", "The empty d shell of Fr isn't projected on, though those of Ca, Sr and Ba are. So the other atoms' figures take in part of that weight, and can read up to about a fifth higher than they would beside one of those three.", "The rest of the states lies in shells that aren't named, such as most elements' outer s, or in no orbital, as between the atoms. Most metals' empty p shells aren't projected on, so their neighbours' counts and shares take in part of that weight.", "These states are calculated without spin–orbit coupling, which would split Te 5p.", "The remaining notes are on the crystal's structure and ground state.", "Nearly all the compounds of Fr from which the hull is built are copies of like elements' compounds, so a missing competing phase is likelier than usual."], "values": {"filled_shells": {"Pd 4d": {"electrons_per_atom": 9.4, "centre_eV": -2.52, "lower_mark_eV": -4.4, "upper_mark_eV": -1.1}, "Te 5s": {"electrons_per_atom": 1.8, "centre_eV": -11.41, "lower_mark_eV": -11.7, "upper_mark_eV": -8.2}, "Te 5p": {"electrons_per_atom": 4.7, "centre_eV": -2.65, "lower_mark_eV": -4.8, "upper_mark_eV": -0.5}}, "states_at_the_fermi_level_per_eV_per_atom": 0.3, "mean_states_per_eV_per_atom_in_ranges_from_the_fermi_level": {"−1.5 to 0 eV": 0.66, "−0.3 to 0 eV": 0.3, "0 to 0.3 eV": 0.33, "0 to 1.5 eV": 0.21}, "shares_at_the_fermi_level_percent": {"Te 5p": 51, "Pd 4d": 37, "Te 5s": 1, "the rest": 11}, "states_at_the_fermi_level_per_eV_per_atom_of_its_element": {"Pd 4d": 0.34, "Te 5s": 0.013, "Te 5p": 0.46}}, "structure": {"cell": {"a": 14.379, "b": 4.643, "c": 6.875, "beta": 107.3}, "sites": [["Fr", "4i", 0.1053, 0, 0.2969], ["Pd", "4i", 0.2086, 0, 0.8983], ["Te", "4i", 0.3717, 0, 0.2128]], "relaxed_in": "r²SCAN+rVV10", "starting_structure": "a guess, made by putting other elements into another crystal's structure, with its cell estimated from like compounds, by learned potentials and a fit to DFT's volumes"}, "ground_state": {"method": "r²SCAN+rVV10", "program": "our DFT code", "energy_above_hull_meV_per_atom": 11, "magnetic_order": "none"}, "notes_on_the_results": {"notes": ["Within 1.5 eV of the Fermi level the density of states, per eV and atom and averaged over about 0.1 eV, is highest (1.00) at −1.20 eV. It stays above half of that from −1.38 to −0.33 eV. Within 1.5 eV of the Fermi level it is lowest (0.11) at +1.20 eV.", "The remaining notes are on the crystal's structure and ground state.", "The crystal's relaxation began in space group P-1 with 6 atoms in the primitive cell, and ended within 0.03 Å of the higher symmetry of space group C2/m."]}, "run_times": {"this_property": ["Our DFT code, r²SCAN+rVV10 single point with density of states (6 atoms, 240 k-points, 1,500-point k-mesh for the density of states): 77 s on 16 vCPUs (Intel Xeon)."]}}